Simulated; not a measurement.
{"property": "segregation of a dopant, solute or vacancy to a planar fault", "host": "BP", "host_structure": "zinc-blende", "fault": "coherent twin boundary on (1 1 1)", "guest": "Sn on a site of P, at a charge of −1", "series": ["Guests on sites of P at the coherent twin boundary on (1 1 1) in zinc-blende BP"], "definition": "A segregation energy is that of the cell with the guest at a site, less that with it at the reference, 8.8 Å from the fault's middle. A negative one means that the fault binds the guest. The twin is a rotated one, which keeps the crystal's polarity. The cell has a uniform background of opposite charge, and no free carriers. The record is for this charge alone, which needn't be the stable one. The fault is polar: in r²SCAN an electron's potential energy steps by −0.045 eV across it, as the height rises towards the cation face. So a negative guest lies 0.045 eV higher anywhere below the fault, until free carriers screen the step. Its energies are shifted to count from the crystal on the other side, with the repeated cell's own field taken out. Every method takes r²SCAN's step, so they agree more than they otherwise would. ", "method": "r²SCAN in VASP 6.6.1, with plane waves and PAW, in a fixed periodic cell of 336 sites, in which the faults lie 18 Å apart and the guest 11.1 Å from its images. The learned potential PET-MAD, which knows no charge, relaxed 24 starts, with the guest or its neighbours pushed off each site. r²SCAN relaxed every atom, from each ideal site, shaken and without symmetry. It took the PAW files P, B and Sn_d, and our own optimiser moved the atoms. Any Bader charges are critic2's, on VASP's grid, and any moments are within the PAW spheres. The plane waves had a cutoff of 400 eV, with Gaussian smearing of 0.01 eV, and energies are taken to zero width. The k-mesh was 2×2×1, shifted off Γ. Each final structure was run with and without spin, unless it had closed shells and a gap of over 0.4 eV, and the lower state kept. HSE06 and PBEsol repeated the main sites as single points on r²SCAN's structures, at 400 and 400 eV. The structures were scaled by 0.998 for PBEsol, which brings the pure host to that functional's own volume. HSE06 began from r²SCAN's spin, at the one k-point (¼, ¼, ¼) and with a coarser grid for the orbitals, and its energies add r²SCAN's change from those to its own mesh and grid. There is no spin–orbit coupling, and no vibration or temperature. Neighbours are listed out to 2.39 Å, or to 1.22 times the nearest one's distance if that is more. The clean fault's and the perfect crystal's values are from smaller cells, with their own meshes and cutoffs. VASP's warning BRMIX is harmless where it comes from starting a charged cell with neutral atoms' densities.", "known_errors": "No segregation energy has been checked against a measurement. Wider or longer cells moved ten guests' energies by 0.003 eV (3%) on average, and at most by 0.019. A search with about three times the starts, and harder shakes, changed one of 32 cases drawn at random by over 0.01 eV: an interstitial H, by 0.08. None of those guests had a lone pair. Any checks and tests that are quoted were made in another program, our DFT code, on like cells. On 33 cases in semiconductors, the two programs' segregation energies differed on average by 0.005 eV (2%) in r²SCAN and 0.004 (2%) in HSE06, and at most by 0.04 of 1.5 eV.", "segregation_energy_on_the_site_nearest_the_fault's_middle_eV": {"r2SCAN": -0.164, "HSE06": -0.159, "PBEsol": -0.163}, "agreement": "The methods agree on the sign. They span 0.005, or 3% of their mean size.", "sites": [{"height_ang": 0.99, "segregation_energy_eV": {"r2SCAN": -0.164, "HSE06": -0.159, "PBEsol": -0.163}, "r2SCAN": {"without_the_guest": {"stacking": "hexagonal", "neighbours_ang": "3 B at 1.964, 1 B at 1.986"}, "neighbours_ang": "3 B at 2.174, 1 B at 2.191", "move_off_the_site_ang": 0.01, "bader_charge_e": 0.7, "gap_on_a_mesh_that_misses_the_band_edges_eV": 1.06}}, {"height_ang": -1.65, "segregation_energy_eV": {"r2SCAN": -0.032, "HSE06": -0.026, "PBEsol": -0.025}, "r2SCAN": {"without_the_guest": {"stacking": "cubic", "neighbours_ang": "4 B at 1.963"}, "neighbours_ang": "1 B at 2.174, 3 B at 2.179", "move_off_the_site_ang": 0.01, "bader_charge_e": 0.7, "gap_on_a_mesh_that_misses_the_band_edges_eV": 1.03}}, {"height_ang": 3.61, "segregation_energy_eV": {"r2SCAN": 0.004}, "r2SCAN": {"without_the_guest": {"stacking": "cubic", "neighbours_ang": "4 B at 1.961"}, "neighbours_ang": "4 B at 2.171", "move_off_the_site_ang": 0.01, "bader_charge_e": 0.7, "gap_on_a_mesh_that_misses_the_band_edges_eV": 1.06}}, {"height_ang": -4.26, "segregation_energy_eV": {"r2SCAN": 0.051}, "r2SCAN": {"without_the_guest": {"stacking": "cubic", "neighbours_ang": "4 B at 1.962"}, "neighbours_ang": "3 B at 2.171, 1 B at 2.176", "move_off_the_site_ang": 0.0, "bader_charge_e": 0.7, "gap_on_a_mesh_that_misses_the_band_edges_eV": 1.03}}, {"height_ang": -6.88, "segregation_energy_eV": {"r2SCAN": 0.047}, "r2SCAN": {"without_the_guest": {"stacking": "cubic", "neighbours_ang": "4 B at 1.962"}, "neighbours_ang": "3 B at 2.171, 1 B at 2.177", "move_off_the_site_ang": 0.0, "bader_charge_e": 0.7, "gap_on_a_mesh_that_misses_the_band_edges_eV": 1.02}}, {"height_ang": 8.84, "role": "the reference", "stands_at_eV": 0.0, "r2SCAN": {"without_the_guest": {"stacking": "cubic", "neighbours_ang": "4 B at 1.962"}, "neighbours_ang": "3 B at 2.171, 1 B at 2.177", "move_off_the_site_ang": 0.0, "bader_charge_e": 0.7, "gap_on_a_mesh_that_misses_the_band_edges_eV": 1.02}}], "clean_fault_r2SCAN": {"energy_mJ_per_m2": 18.8, "expansion_along_the_normal_ang": 0.023, "volume_for_each_site_ang3": 11.65}, "perfect_crystal_r2SCAN": {"space_group": "F-43m (216)", "unstrained_cell_to_which_the_indices_refer": {"a_ang": 4.532, "b_ang": 4.532, "c_ang": 4.532, "alpha": 90.0, "beta": 90.0, "gamma": 90.0}, "bulk_modulus_at_fixed_shape_and_sites_GPa": 170, "unstrained_gap_on_its_own_denser_mesh_eV": 1.44}, "structures_r2SCAN": {"about": "The atoms are those nearest the guest, in Å from it, with z along the fault's normal.", "cell_ang": [[9.614, -5.551, 0.0], [0.0, 11.101, 0.0], [0.0, 0.0, 36.678]], "at_a_height_of_0.99_ang": ["Sn 0.000 0.000 0.000", "B 1.772 1.022 0.736", "B -1.772 1.022 0.736", "B 0.000 -2.046 0.736", "B 0.000 -0.001 -2.191", "P 1.640 2.795 0.025", "P 3.241 0.022 0.025", "P -3.241 0.022 0.025", "P -1.640 2.795 0.025", "P -1.601 -2.819 0.025", "P 1.601 -2.819 0.025", "P -1.634 0.943 2.647", "P 1.634 0.943 2.647", "P 0.000 -1.888 2.647", "P -1.606 0.927 -2.673", "P 1.607 0.927 -2.673", "P 0.000 -1.856 -2.673"], "at_the_reference": ["Sn 0.000 0.000 0.000", "B 1.772 1.023 0.726", "B 0.000 -2.046 0.726", "B -1.772 1.024 0.726", "B 0.001 0.000 -2.177", "P -1.602 -2.814 0.014", "P -3.238 0.020 0.015", "P 1.637 2.795 0.015", "P 3.239 0.020 0.015", "P 1.602 -2.814 0.015", "P -1.636 2.795 0.015", "P -1.604 -0.926 -2.660", "P 1.606 -0.927 -2.660", "P 0.001 1.854 -2.660", "P 0.000 -1.888 2.637", "P -1.636 0.945 2.637", "P 1.636 0.945 2.637"]}, "run_times": ["r²SCAN relaxation of the perfect crystal, in VASP (2 atoms): 55 s on 16 vCPUs (Intel Xeon).", "r²SCAN relaxation of a fault, with single points of it and of the perfect crystal, in VASP, 2 runs (28 to 52 atoms): 239 to 686 s each on 32 vCPUs (AMD EPYC, Intel Xeon).", "a search of a guest's sites and forms on the learned potential PET-MAD (336 atoms): 172 s on 16 vCPUs (Intel Xeon).", "r²SCAN runs of the wide cell without a guest, in VASP, 2 runs (336 atoms): 894 to 25,003 s each on 32 vCPUs (AMD EPYC).", "r²SCAN relaxation and single point of a guest at one site, in VASP, 6 runs (336 atoms): 3,623 to 9,412 s each on 32 vCPUs (AMD EPYC, Intel Xeon).", "HSE06 single points on r²SCAN's structures, in VASP, 3 runs (336 atoms): 3,288 to 4,282 s each on 32 vCPUs (AMD EPYC).", "PBEsol search for the perfect crystal's volume, in VASP (2 atoms): 14 s on 16 vCPUs (AMD EPYC).", "PBEsol single points on r²SCAN's structures, in VASP, 3 runs (336 atoms): 459 to 1,192 s each on 32 vCPUs (AMD EPYC)."]}